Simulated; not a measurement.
{"property": "local vibrational modes of a defect", "host": "wurtzite GaN", "formula": "GaN", "defect": "In on a site of Ga paired with an interstitial Be", "symbol": "In_Ga–Be_i", "charge": "+2", "space_group_of_the_host": "P6_3mc", "series": ["Local modes of an interstitial Be paired with another defect, in wurtzite GaN", "Local modes of In_Ga–Be_i in wurtzite GaN, by charge", "Local modes of In_Ga–Be_i(+2) across hosts"], "method": "Every value is calculated by DFT, and not measured, in the plane-wave PAW program VASP 6.6.1, and is in the meta-GGA r²SCAN unless it's under another method's name. The cell has 72 sites, on the lattice of r²SCAN in our DFT code, with one mean-value k-point, a cutoff of 500 eV and the PAW files Be, Ga_d_GW, In_d and N_GW_new. Its charge has a uniform background, and its forces no correction for that. Each run began with a rough one in PBEsol, from neutral atoms, whose mismatch in charge can set off a BRMIX warning there. The form and spin that it starts from were the lowest at this charge in HSE06, in a search of many sites, shapes and spins in our DFT code, on an earlier build, in which this charge is stable for some Fermi levels. That leaves out states whose carrier spreads into the host's bands. Such a search misses a lower form in about 4% of cases. r²SCAN relaxed that start, and moved the light atom (Be#1) by ±0.02 Å along three axes. The other force constants began as the perfect supercell's in r²SCAN, with guessed springs for new bonds. Those that a local mode needs were then calculated, by further moves along it, until at least 95% of it lay along calculated moves. That analysis is by our own code. To compare methods, the screened hybrid HSE06 and the GGAs PBEsol and RPBE were each set to relax the defect in that cell, and to move it there along the highest of those modes, up to three (only the highest of a degenerate set), allowing for a small change in their shape. All keep that one lattice. Each method's own would change its values. There is no dispersion term, spin–orbit coupling, temperature or zero-point expansion of the lattice.", "lab_check": "For modes of heavier atoms, r²SCAN passed a check against 45 measured lines in semiconductors, with none in an oxide. It found no mode for one. Its harmonic values of the rest were 2.0% off on average and 9% at worst, and its changes between defects in one host were 8% off, with the right sign in 269 of the 270 that were over 3%. HSE06 was about 2% off, and PBEsol and RPBE 3 to 4% too low. Over both H and heavier atoms, 45 isotope shifts were 4.6% off. Most of the measured lines were read in abstracts, reviews and tables, and no mode in a gap of the host's bands was among them.", "known_error": "In 95 defects in oxides, nitrides and other crystals with wide gaps, a cell of about twice this size changed local modes by 0.5% on average and 2.6% at most, but for one that relaxed otherwise. A 2×2×2 k-mesh changed those of about 120 defects by 0.2% on average and 3% at most. Harder PAW files at 950 eV changed 115 defects' modes by 0.5% on average and 7% at most. Moving every atom changed three defects' by at most 0.2%. A mode near a band's edge can count as local in one cell and not in another, and one can be missed if it's weakly localised, above all in a gap, or if it lies mostly on a displaced neighbour. Under 1,000 cm⁻¹ HSE06's values, which come from its forces, are now and then rough. ", "definitions": "A local mode here lies outside the perfect crystal's phonon bands (over 1% above their top, or in a gap and 2.5% clear of them), and has at least 30% of its kinetic energy on the light atoms and their neighbours. The defect's other atoms may have modes of their own, which are given apart, and only where they were calculated and lie over 2% above the bands. The point group is that of the atoms within about 3 Å of the defect, to 0.05 Å. Modes that it makes degenerate are given as one, at their mean, since the cell's shape and its k-points can split them, and can lower the point group too. Wavenumbers are harmonic unless they're called anharmonic, and are for each element's commonest isotope. Whether a mode shows in infrared absorption or Raman scattering isn't calculated. A light atom's force constants and own wavenumbers are with every other atom held, along its three principal axes, and aren't lines of a spectrum. Its quartiles are those of the wavenumbers among which its kinetic energy along that axis is shared once all atoms move. Inside the host's bands these are rough, since they rest mostly on the perfect crystal's force constants, and are no sharp lines. A small v is a vacancy.", "structure_in_r²SCAN": {"shape": "One Be lies between the sites, with 3 N at 1.63 to 1.68 Å and 5 Ga at 2.24 to 2.57 Å. One In lies on a 4-fold site of Ga, with 4 N at 2.09 to 2.20 Å. Those two atoms are 3.81 Å apart.", "point_group": "Cs", "atoms_Å": {"Be#1": "0.000 0.000 0.000", "N#2": "-1.402 -0.811 0.191", "N#3": "1.418 -0.851 0.239", "N#4": "-0.035 1.659 0.237", "Ga#5": "1.719 1.000 1.031", "Ga#6": "-1.782 0.995 1.008", "Ga#7": "-0.024 -2.045 1.008", "Ga#8": "1.554 -0.961 -1.790", "Ga#9": "-0.067 1.846 -1.792", "In#10": "-3.220 -1.848 0.864"}, "largest_force_left_eV/Å": 0.005}, "electrons_in_r²SCAN": {"net_spin_μB": 0, "least_gap_within_one_spin_at_the_k_point_eV": 3.47, "energies_of_other_net_spins_above_it_unrelaxed_eV": {"2 μB": 3.43}}, "top_of_the_host's_phonon_bands_in_r²SCAN": "742 cm⁻¹, from the force constants of a perfect cell of 156 sites. Those lack the long-range field of the longest longitudinal optical waves, which may lie higher, or in a gap. Without that field a gap among the optical bands can also close, and a mode in it then isn't listed.", "local_modes": [{"r²SCAN_wavenumber_cm⁻¹": 900, "degeneracy": 1, "lies": "21% above the host's phonon bands", "motion": "It mainly stretches N#2–Be#1.", "shares_of_its_kinetic_energy": {"Be#1": 0.65, "N#2": 0.26}, "moves_for_a_longest_of_1": {"Be#1": "0.88 0.47 0.00", "N#2": "-0.44 -0.25 0.05", "N#3": "-0.12 0.02 -0.02", "N#4": "-0.04 -0.09 -0.01"}, "changes_of_bonds_with_those_moves": {"Be#1–N#2": 1.5, "Be#1–N#3": -0.63, "Be#1–N#4": -0.54, "Be#1–Ga#5": -0.92, "Be#1–Ga#6": 0.51, "Be#1–Ga#7": 0.44, "Be#1–Ga#8": -0.37, "Be#1–Ga#9": -0.32}, "direction_of_Be#1's_move": "90° from the c axis", "isotopes_in_r²SCAN": [{"change": "¹⁵N in place of ¹⁴N at N#2", "wavenumber_cm⁻¹": 892, "shift_cm⁻¹": -7.5}], "by_method_cm⁻¹": {"r²SCAN": 900, "HSE06": 911, "PBEsol": 884, "RPBE": 896}, "methods'_range_as_%_of_their_mean": 3.0}, {"r²SCAN_wavenumber_cm⁻¹": 828, "degeneracy": 1, "lies": "12% above the host's phonon bands", "shares_of_its_kinetic_energy": {"Be#1": 0.6, "N#3": 0.13, "N#4": 0.12}, "moves_for_a_longest_of_1": {"Be#1": "0.47 -0.88 0.00", "N#2": "-0.01 0.07 0.00", "N#3": "-0.30 0.21 -0.04", "N#4": "-0.03 0.35 0.04"}, "changes_of_bonds_with_those_moves": {"Be#1–N#3": -1.22, "Be#1–N#4": 1.23, "Be#1–Ga#6": 0.79, "Be#1–Ga#7": -0.82, "Be#1–Ga#8": -0.63, "Be#1–Ga#9": 0.66}, "direction_of_Be#1's_move": "90° from the c axis", "by_method_cm⁻¹": {"r²SCAN": 828, "HSE06": 842, "PBEsol": 817, "RPBE": 828}, "methods'_range_as_%_of_their_mean": 3.1}, {"r²SCAN_wavenumber_cm⁻¹": 488, "degeneracy": 1, "lies": "in the gap between the host's phonon bands, from 342 to 538 cm⁻¹", "shares_of_its_kinetic_energy": {"Be#1": 0.45, "N#2": 0.12, "N#4": 0.09, "N#3": 0.08, "Ga#5": 0.04, "Ga#6": 0.04, "Ga#7": 0.03}, "moves_for_a_longest_of_1": {"Be#1": "-0.03 0.01 1.00", "N#2": "-0.01 0.00 0.42", "N#3": "0.02 0.02 0.34", "N#4": "0.01 0.05 0.35", "Ga#5": "-0.07 -0.04 -0.06", "Ga#6": "0.07 -0.04 -0.07", "Ga#7": "0.00 0.07 -0.06", "Ga#8": "0.04 -0.03 -0.05", "Ga#9": "-0.01 0.05 -0.05"}, "changes_of_bonds_with_those_moves": {"Be#1–Ga#5": -0.55, "Be#1–Ga#6": -0.57, "Be#1–Ga#7": -0.52, "Be#1–Ga#8": 0.79, "Be#1–Ga#9": 0.76}, "direction_of_Be#1's_move": "2° from the c axis", "by_method_cm⁻¹": {"r²SCAN": 488, "HSE06": 487, "PBEsol": 472, "RPBE": 480}, "methods'_range_as_%_of_their_mean": 3.2}, {"r²SCAN_wavenumber_cm⁻¹": 476, "degeneracy": 1, "lies": "in the gap between the host's phonon bands, from 342 to 538 cm⁻¹", "shares_of_its_kinetic_energy": {"N#2": 0.34, "Be#1": 0.18, "N#3": 0.18, "N#4": 0.12, "Ga#5": 0.05, "Ga#6": 0.02}, "moves_for_a_longest_of_1": {"Be#1": "-0.83 -0.38 0.11", "N#2": "-0.88 -0.48 0.09", "N#3": "-0.72 0.08 -0.11", "N#4": "-0.34 -0.48 -0.09", "Ga#5": "0.14 0.08 0.08", "Ga#6": "0.11 -0.03 -0.04", "Ga#7": "0.03 0.08 -0.03", "Ga#8": "0.03 -0.04 -0.02", "In#10": "0.06 0.03 -0.02"}, "changes_of_bonds_with_those_moves": {"Be#1–N#3": -0.17, "Be#1–N#4": -0.14, "Be#1–Ga#5": 0.94, "Be#1–Ga#6": -0.65, "Be#1–Ga#7": -0.48, "Be#1–Ga#8": 0.48, "Be#1–Ga#9": 0.35}}, {"r²SCAN_wavenumber_cm⁻¹": 464, "degeneracy": 1, "lies": "in the gap between the host's phonon bands, from 342 to 538 cm⁻¹", "shares_of_its_kinetic_energy": {"N#4": 0.32, "N#3": 0.26, "Be#1": 0.17, "N#2": 0.07, "Ga#7": 0.06, "Ga#6": 0.04}, "moves_for_a_longest_of_1": {"Be#1": "-0.38 0.83 -0.07", "N#2": "-0.14 0.43 -0.03", "N#3": "-0.64 0.63 -0.15", "N#4": "-0.15 0.98 0.12", "Ga#6": "0.12 -0.10 -0.06", "Ga#7": "0.02 -0.18 0.07", "Ga#8": "0.05 -0.02 -0.03", "Ga#9": "0.00 -0.06 0.04"}, "changes_of_bonds_with_those_moves": {"Be#1–N#3": -0.13, "Be#1–N#4": 0.17, "Be#1–Ga#6": -0.79, "Be#1–Ga#7": 0.96, "Be#1–Ga#8": 0.55, "Be#1–Ga#9": -0.72}}], "light_atoms_in_r²SCAN": [{"atom": "Be#1", "neighbours_Å": {"N#2": 1.631, "N#3": 1.671, "N#4": 1.676, "Ga#5": 2.24, "Ga#6": 2.277, "Ga#7": 2.28, "Ga#8": 2.558, "Ga#9": 2.574}, "principal_axes": [{"axis": "-0.89 -0.46 -0.01", "force_constant_eV/Å²": 20.5, "own_wavenumber_cm⁻¹": 787, "quartiles_cm⁻¹": [560, 900, 900]}, {"axis": "-0.46 0.89 0.00", "force_constant_eV/Å²": 17.3, "own_wavenumber_cm⁻¹": 722, "quartiles_cm⁻¹": [570, 830, 830]}, {"axis": "-0.01 -0.01 1.00", "force_constant_eV/Å²": 8.25, "own_wavenumber_cm⁻¹": 499, "quartiles_cm⁻¹": [490, 490, 540]}]}], "bonds_by_method_Å": {"mean from Be#1 to N#2, N#3 and N#4": {"r²SCAN": 1.659, "HSE06": 1.66, "PBEsol": 1.669, "RPBE": 1.667}}, "host_crystal": {"primitive_cell_Å": ["3.1839 0.0000 0.0000", "-1.5920 2.7574 0.0000", "0.0000 0.0000 5.1846"], "supercell_matrices": {"72 sites": [[-2, 1, 1], [2, -1, 1], [3, 3, 1]]}}, "run_times": ["r²SCAN relaxation, force constants and local modes, in VASP, in the small cell (73 atoms): 4,900 s on 16 vCPUs (AMD EPYC).", "HSE06 relaxation and displacements, in VASP, in the small cell (73 atoms): 2,194 s on 32 vCPUs (Intel Xeon).", "PBEsol relaxation and displacements, in VASP, in the small cell (73 atoms): 469 s on 16 vCPUs (AMD EPYC).", "RPBE relaxation and displacements, in VASP, in the small cell (73 atoms): 503 s on 16 vCPUs (AMD EPYC).", "r²SCAN single point at another spin, in VASP, in the small cell (73 atoms): 217 s on 16 vCPUs (Intel Xeon)."]}